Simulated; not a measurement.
{"material": "Fd-3m La₂Hf₂O₇(110) on F-43m ScAuSn(110)", "family": "junctions of semiconductors and insulators", "design": {"substrate": "ScAuSn", "film": "La2Hf2O7", "fit": 1}, "method": "One abrupt interface between two stoichiometric slabs in vacuum, at 0 K, with the film strained to the substrate. Indices are on the axes of each space group's standard setting. Each crystal was relaxed beforehand in r²SCAN+rVV10 in VASP. The learned potential PET-MAD ranked its faces and endings, and with D3 chose the arrangement, and but for magnetic metals and some other magnets set the film's thinning and inner displacements and each slab's far face, which DFT holds as they are. r²SCAN+rVV10 in our DFT code (PAW, 480 eV, dipole correction) relaxed up to 6 Å on each side of the interface, and the same atoms of each slab alone, for up to three pairs of endings. The values are those of the pair with the highest work of separation less the cost of its two cuts, which is the potential's less what the bare slabs gain in DFT. Band edges are those of the unstrained bulk crystals in HSE06, plus any spin–orbit shift from r²SCAN in VASP, lined up by the atoms' potentials in each slab's middle, and followed to the interface along any field there.", "check_against_measurements": {"summary": "The valence offsets were compared with published measurements on 103 pairs, whatever face was measured, and the conduction offsets on 40, many of them derived from measured gaps. They were 0.91 and 0.93 eV off (root mean square). Half of the valence offsets were within 0.38 eV, but 19 missed by over 1 eV, and the worst by 3.9 eV. Sorted afterwards, those with a face that is said to be made neutral by a partly filled plane, or with a warning of a field, did no better than predicting no change, and those with a gap of over 6 eV were about 1.2 eV off. The work and the dipole are unchecked. About a fifth of the library was added after this comparison: most of its magnets, ordered alloys and semimetals, every crystal of over 24 atoms, and those with Pr, Nd or a noble gas.", "properties": {"valence offset": {"bar": "missed, with a mean error in a change of 0.92 eV, against a bar of 0.35 and 1.76 for predicting no change", "least_change_taken_as_resolved": "0.95 eV"}, "conduction offset": {"bar": "missed, with a mean error in a change of 0.70 eV, against a bar of 0.35 and 1.42 for predicting no change", "least_change_taken_as_resolved": "0.95 eV"}}}, "known_limit": "Our DFT code often warns that a k-mesh, which is shifted off Γ, lacks the crystal's symmetry. For 107 bulk crystals with that warning, the HSE06 gaps were within 0.1 eV of VASP's. Its effect on the slabs is untested.", "warnings": ["Nothing tests how far the two crystals would react in time, or whether this interface could be grown. Other faces, endings or oxygen contents can give very different values."], "caution": "Some of these results are doubtful; see the notes after them.", "substrate": {"formula": "ScAuSn", "space_group": "F-43m", "lattice_lengths_A": [6.45, 6.45, 6.45], "face": "(110)", "cells_in_the_ending": 1, "outer_planes_before_relaxing": "ScAuSn, ScAuSn at 2.3 Å", "on_the_relaxed_bare_face": "each element's outermost atom lies at a depth of 0.0 Å for Sn, 0.3 Å for Sc and 0.3 Å for Au", "hse06_gap_eV": 0.16, "r2scan_rvv10_gap_without_spin_orbit_coupling_eV": 0.22, "spin_orbit_coupling_included": true, "bare_ionisation_energy_eV": 4.15, "bare_electron_affinity_eV": 3.99}, "film": {"formula": "La2Hf2O7", "space_group": "Fd-3m", "lattice_lengths_A": [10.736, 10.736, 10.736], "face": "(110)", "cells_in_the_ending": 1, "outer_planes_before_relaxing": "O₂, LaHf at 0.3 Å, O₂ at 0.7 Å, La₂Hf₂O₆ at 2.2 Å (the cut goes through a plane of O₄, and leaves it partly filled, with O₂)", "on_the_relaxed_bare_face": "each element's outermost atom lies at a depth of 0.0 Å for O, 0.2 Å for La and 0.3 Å for Hf", "note": "The lattice lengths are the unstrained crystal's, and the bare levels the strained film's.", "hse06_gap_eV": 5.9, "r2scan_rvv10_gap_without_spin_orbit_coupling_eV": 4.76, "spin_orbit_coupling_included": true, "bare_ionisation_energy_eV": 6.77, "bare_electron_affinity_eV": 0.87}, "fit": "1 cell of La₂Hf₂O₇(110) on 3 of ScAuSn(110), with [1-10] along [1-1-2], in 88.2 Å² and 200 atoms; the film is strained by +4.0% and +4.0% in the plane and −2.5% along its normal", "values": {"valence_offset_eV": -3.98, "conduction_offset_eV": 1.77, "work_of_separation_J_per_m2": 1.02, "shortest_distance_across_A": 1.93, "interface_dipole_eV": -1.35, "alignment": "straddling (type I), with the lower conduction edge in ScAuSn and the higher valence edge in ScAuSn"}, "standard_errors": {}, "definitions": {"valence_offset_eV": "The film's valence edge less the substrate's.", "conduction_offset_eV": "The film's conduction edge less the substrate's.", "work_of_separation_J_per_m2": "The energy to part the interface into two relaxed slabs, with the film still strained.", "shortest_distance_across_A": "The shortest distance between an atom of the substrate and one of the film.", "interface_dipole_eV": "How far joining raises the film's levels against the substrate's, from where a common vacuum level puts them."}, "search": ["the learned potential PET-MAD, with D3's dispersion, relaxed 32 placings, and has a work of separation of 1.00 J/m² for this one", "ScAuSn ends, before relaxing and in one cell of its face, in ScAuSn, ScAuSn at 2.3 Å", "La₂Hf₂O₇ ends, before relaxing and in one cell of its face, in O₂, LaHf at 0.3 Å, O₂ at 0.7 Å, La₂Hf₂O₆ at 2.2 Å (the cut goes through a plane of O₄, and leaves it partly filled, with O₂)"], "other_endings": [], "bonding": "shortest distance across 1.93 Å (O–Sc, the film's atom first); contacts within 1.17 times their covalent radii and 0.7 Å of both atoms' shortest: O–Sc 2.3 per nm² at 1.93–1.99 Å, Hf–Au 1.1 per nm² at 2.90 Å, La–Sn 2.3 per nm² at 3.13–4.00 Å", "structure": {"cell_A": [[4.561, 6.45, 0.0], [-9.121, 6.45, 0.0], [0.0, 0.0, 56.0]], "symbols": "Sc Au Sn Sc Au Sn Sc Au Sn Sc Au Sn Sc Au Sn Sc Au Sn Sc Au Sn Sc Au Sn Sc Au Sn Sc Au Sn Sc Au Sn Sc Au Sn Sc Au Sn Sc Au Sn Sc Au Sn Sc Au Sn Sc Au Sn Sc Au Sn Sc Au Sn Sc Au Sn Sc Au Sn Sc Au Sn Sc Au Sn Sc Au Sn Sc Au Sn Sc Au Sn Sc Au Sn Sc Au Sn Sc Au Sn Sc Au Sn O O La Hf O O La La Hf Hf O O O O O O O O O O La La Hf Hf O O O O La La Hf Hf O O O O O O O O O O La La Hf Hf O O O O La La Hf Hf O O O O O O O O O O La La Hf Hf O O O O La La Hf Hf O O O O O O O O O O La La Hf Hf O O O O La La Hf Hf O O O O O O O O La Hf O O", "substrate_atoms": 90, "positions_from_the_learned_potential_A": [[-2.28, 9.73, 7.52], [-4.56, 11.41, 7.47], [-2.29, 6.58, 7.19], [-4.56, 6.45, 9.68], [-2.28, 8.03, 9.71], [-4.56, 9.65, 9.69], [-2.28, 9.67, 11.98], [-4.56, 11.29, 11.98], [-2.28, 6.45, 11.98], [-0.0, 6.45, 14.26], [-2.28, 8.06, 14.26], [-4.56, 9.67, 14.26], [-2.28, 9.67, 16.54], [-4.56, 4.84, 16.54], [-2.28, 6.45, 16.54], [-4.56, 6.45, 18.82], [-2.28, 8.06, 18.82], [-0.0, 9.67, 18.82], [-2.28, 9.67, 21.1], [-4.56, 11.29, 21.1], [-2.28, 6.45, 21.1], [-4.56, 6.45, 23.38], [-2.28, 8.06, 23.38], [-4.56, 9.67, 23.38], [-2.27, 9.65, 25.74], [-4.51, 11.25, 25.72], [-2.32, 6.46, 25.68], [-4.55, 6.4, 28.0], [-2.35, 8.13, 28.0], [-4.6, 9.7, 28.23], [2.28, 3.28, 7.52], [-0.0, 4.96, 7.47], [-6.85, 6.58, 7.19], [0.0, 0.0, 9.68], [-6.84, 8.03, 9.71], [-0.0, 3.2, 9.69], [2.28, 3.22, 11.98], [0.0, 4.84, 11.98], [-6.84, 6.45, 11.98], [-4.56, 6.45, 14.26], [-6.84, 8.06, 14.26], [0.0, 3.22, 14.26], [2.28, 3.22, 16.54], [-4.56, 11.29, 16.54], [-6.84, 6.45, 16.54], [0.0, 0.0, 18.82], [-6.84, 8.06, 18.82], [-4.56, 9.67, 18.82], [2.28, 3.22, 21.1], [0.0, 4.84, 21.1], [-6.84, 6.45, 21.1], [0.0, 0.0, 23.38], [-6.84, 8.06, 23.38], [0.0, 3.22, 23.38], [-6.73, 9.67, 25.64], [0.0, 4.9, 25.59], [-6.86, 6.42, 25.68], [-4.45, 12.75, 28.29], [-6.74, 8.02, 27.92], [0.0, 2.74, 27.23], [-2.28, 3.28, 7.52], [-4.56, 4.96, 7.47], [2.28, 6.58, 7.19], [0.0, 6.45, 9.68], [2.28, 8.03, 9.71], [-0.0, 9.65, 9.69], [-2.28, 3.22, 11.98], [-4.56, 4.84, 11.98], [2.28, 6.45, 11.98], [4.56, 6.45, 14.26], [-2.28, 1.61, 14.26], [-4.56, 3.22, 14.26], [-2.28, 3.22, 16.54], [-0.0, 4.84, 16.54], [2.28, 6.45, 16.54], [0.0, 6.45, 18.82], [-2.28, 1.61, 18.82], [-0.0, 3.22, 18.82], [-2.28, 3.22, 21.1], [-4.56, 4.84, 21.1], [2.28, 6.45, 21.1], [0.0, 6.45, 23.38], [2.28, 8.06, 23.38], [-4.56, 3.22, 23.38], [-2.37, 3.28, 25.58], [-4.6, 4.84, 25.67], [2.34, 6.37, 25.62], [-0.09, 6.57, 27.92], [2.2, 8.0, 27.77], [-4.56, 3.3, 28.13], [0.04, 5.91, 48.79], [-2.79, 2.3, 48.81], [0.12, 3.62, 48.57], [1.93, 6.8, 48.47], [-0.57, 0.6, 48.22], [2.28, 4.57, 48.24], [-3.63, 3.41, 46.9], [-1.44, 6.65, 46.78], [-8.46, 6.75, 46.67], [-6.03, 10.08, 46.63], [-1.21, 4.16, 46.82], [-1.21, 8.96, 46.68], [-4.29, 11.16, 46.6], [1.39, 2.31, 46.89], [1.32, 7.16, 46.68], [-3.77, 5.94, 46.8], [-0.49, 0.82, 45.17], [-6.81, 6.18, 45.48], [-4.99, 8.72, 45.47], [2.18, 4.56, 45.17], [-2.52, 9.97, 45.15], [-0.38, 3.49, 44.82], [1.94, 6.72, 44.81], [-4.72, 6.59, 45.08], [-0.02, 6.14, 44.56], [-2.74, 7.12, 44.58], [-4.59, 4.57, 44.55], [-2.71, 2.33, 44.56], [-5.94, 9.89, 43.07], [-8.22, 6.66, 43.07], [-1.38, 6.67, 43.07], [-3.66, 3.44, 43.07], [-3.69, 10.72, 43.07], [0.93, 2.61, 43.07], [-1.81, 4.55, 43.07], [-0.95, 8.78, 43.08], [-5.53, 7.18, 43.07], [2.77, 6.14, 43.07], [-2.75, 7.17, 41.56], [-0.02, 6.16, 41.56], [-2.73, 2.32, 41.56], [-4.59, 4.56, 41.56], [-0.24, 3.44, 41.22], [-2.52, 9.89, 41.22], [-4.8, 6.67, 41.22], [2.04, 6.66, 41.22], [-6.86, 6.16, 40.89], [-0.47, 0.72, 40.89], [2.25, 4.56, 40.89], [-5.02, 8.77, 40.89], [-3.66, 3.44, 39.37], [-1.38, 6.66, 39.37], [-8.22, 6.67, 39.37], [-5.94, 9.89, 39.37], [-1.41, 4.27, 39.37], [-1.35, 9.06, 39.37], [-4.09, 11.0, 39.37], [1.33, 2.33, 39.38], [1.31, 7.18, 39.37], [-4.07, 6.14, 39.37], [-0.47, 0.72, 37.86], [-6.86, 6.16, 37.86], [-5.02, 8.77, 37.86], [2.25, 4.56, 37.86], [-2.52, 9.89, 37.52], [-0.24, 3.44, 37.52], [2.04, 6.67, 37.52], [-4.8, 6.66, 37.52], [-0.02, 6.16, 37.19], [-2.75, 7.17, 37.19], [-4.59, 4.56, 37.19], [-2.74, 2.32, 37.19], [-5.85, 9.59, 35.68], [-8.39, 6.6, 35.78], [-1.4, 6.73, 35.7], [-3.7, 3.46, 35.69], [-3.69, 10.67, 35.64], [0.94, 2.52, 35.7], [-1.82, 4.57, 35.69], [-0.9, 8.76, 35.73], [-5.42, 7.15, 35.59], [2.83, 6.28, 35.67], [-2.68, 7.18, 34.12], [0.03, 6.15, 34.29], [-2.7, 2.35, 34.15], [-4.56, 4.57, 34.16], [-0.31, 3.65, 33.99], [-2.46, 10.02, 33.58], [-4.65, 6.61, 33.62], [1.96, 6.75, 33.91], [-6.71, 6.13, 33.15], [-0.5, 0.71, 33.41], [2.21, 4.5, 33.65], [-4.97, 8.69, 33.33], [-3.54, 3.53, 31.9], [-1.42, 6.78, 31.94], [-8.32, 6.66, 32.06], [-5.99, 10.05, 32.17], [-1.14, 4.44, 32.05], [-1.13, 9.07, 32.06], [-4.22, 11.09, 32.18], [1.46, 2.24, 31.85], [1.14, 7.04, 32.05], [-3.72, 5.98, 31.91], [-0.22, 0.2, 30.21], [2.29, 4.71, 30.71], [0.08, 3.46, 30.33], [2.11, 6.73, 30.37], [0.16, 6.01, 29.73], [-1.96, 2.25, 30.63]], "relaxed_positions_A": [[-2.28, 9.73, 7.52], [-4.56, 11.41, 7.47], [-2.29, 6.58, 7.19], [-4.56, 6.45, 9.68], [-2.28, 8.03, 9.71], [-4.56, 9.65, 9.69], [-2.28, 9.67, 11.98], [-4.56, 11.29, 11.98], [-2.28, 6.45, 11.98], [0.0, 6.45, 14.26], [-2.28, 8.06, 14.26], [-4.56, 9.67, 14.26], [-2.28, 9.67, 16.54], [-4.56, 4.84, 16.54], [-2.28, 6.45, 16.54], [-4.56, 6.45, 18.82], [-2.28, 8.06, 18.82], [0.0, 9.67, 18.82], [-2.28, 9.67, 21.1], [-4.56, 11.29, 21.1], [-2.28, 6.45, 21.1], [-4.56, 6.45, 23.38], [-2.28, 8.06, 23.38], [-4.56, 9.67, 23.38], [-2.25, 9.66, 25.69], [-4.52, 11.26, 25.7], [-2.29, 6.43, 25.67], [-4.53, 6.42, 27.95], [-2.3, 8.17, 27.88], [-4.59, 9.68, 28.18], [2.28, 3.28, 7.52], [-0.0, 4.96, 7.47], [-6.85, 6.58, 7.19], [0.0, 0.0, 9.68], [-6.84, 8.03, 9.71], [-0.0, 3.2, 9.69], [2.28, 3.22, 11.98], [0.0, 4.84, 11.98], [-6.84, 6.45, 11.98], [-4.56, 6.45, 14.26], [-6.84, 8.06, 14.26], [0.0, 3.22, 14.26], [2.28, 3.22, 16.54], [-4.56, 11.29, 16.54], [-6.84, 6.45, 16.54], [0.0, 0.0, 18.82], [-6.84, 8.06, 18.82], [-4.56, 9.67, 18.82], [2.28, 3.22, 21.1], [0.0, 4.84, 21.1], [-6.84, 6.45, 21.1], [0.0, 0.0, 23.38], [-6.84, 8.06, 23.38], [0.0, 3.22, 23.38], [-6.76, 9.7, 25.63], [0.01, 4.9, 25.59], [-6.87, 6.4, 25.66], [-4.45, 12.78, 28.33], [-6.73, 7.98, 27.86], [0.03, 2.82, 27.31], [-2.28, 3.28, 7.52], [-4.56, 4.96, 7.47], [2.28, 6.58, 7.19], [0.0, 6.45, 9.68], [2.28, 8.03, 9.71], [-0.0, 9.65, 9.69], [-2.28, 3.22, 11.98], [-4.56, 4.84, 11.98], [2.28, 6.45, 11.98], [4.56, 6.45, 14.26], [-2.28, 1.61, 14.26], [-4.56, 3.22, 14.26], [-2.28, 3.22, 16.54], [0.0, 4.84, 16.54], [2.28, 6.45, 16.54], [0.0, 6.45, 18.82], [-2.28, 1.61, 18.82], [0.0, 3.22, 18.82], [-2.28, 3.22, 21.1], [-4.56, 4.84, 21.1], [2.28, 6.45, 21.1], [0.0, 6.45, 23.38], [2.28, 8.06, 23.38], [-4.56, 3.22, 23.38], [-2.35, 3.29, 25.6], [-4.59, 4.86, 25.66], [2.35, 6.39, 25.62], [-0.02, 6.55, 27.91], [2.29, 7.97, 27.79], [-4.49, 3.33, 28.11], [0.03, 5.9, 48.86], [-2.8, 2.29, 48.88], [0.11, 3.61, 48.64], [1.92, 6.79, 48.54], [-0.58, 0.59, 48.29], [2.27, 4.55, 48.31], [-3.64, 3.4, 46.97], [-1.45, 6.64, 46.85], [-8.47, 6.74, 46.74], [-6.04, 10.07, 46.7], [-1.22, 4.15, 46.89], [-1.22, 8.95, 46.75], [-4.29, 11.15, 46.67], [1.39, 2.29, 46.96], [1.32, 7.15, 46.75], [-3.78, 5.93, 46.87], [-0.49, 0.8, 45.24], [-6.82, 6.17, 45.55], [-5.0, 8.7, 45.54], [2.18, 4.55, 45.24], [-2.53, 9.96, 45.22], [-0.39, 3.48, 44.89], [1.93, 6.71, 44.88], [-4.73, 6.58, 45.15], [-0.02, 6.13, 44.63], [-2.74, 7.11, 44.64], [-4.6, 4.56, 44.62], [-2.71, 2.32, 44.63], [-5.95, 9.88, 43.14], [-8.23, 6.65, 43.14], [-1.39, 6.65, 43.14], [-3.67, 3.43, 43.14], [-3.7, 10.71, 43.14], [0.92, 2.6, 43.14], [-1.82, 4.54, 43.14], [-0.96, 8.77, 43.15], [-5.54, 7.17, 43.14], [2.76, 6.13, 43.14], [-2.75, 7.16, 41.63], [-0.02, 6.15, 41.63], [-2.74, 2.31, 41.63], [-4.6, 4.55, 41.63], [-0.25, 3.43, 41.29], [-2.53, 9.88, 41.29], [-4.81, 6.66, 41.29], [2.03, 6.65, 41.29], [-6.87, 6.15, 40.96], [-0.47, 0.71, 40.96], [2.24, 4.55, 40.96], [-5.02, 8.76, 40.96], [-3.67, 3.43, 39.44], [-1.39, 6.65, 39.44], [-8.23, 6.65, 39.44], [-5.95, 9.88, 39.44], [-1.42, 4.26, 39.44], [-1.36, 9.05, 39.44], [-4.1, 10.99, 39.44], [1.32, 2.32, 39.45], [1.3, 7.17, 39.44], [-4.08, 6.13, 39.44], [-0.47, 0.71, 37.93], [-6.86, 6.15, 37.93], [-5.02, 8.76, 37.93], [2.24, 4.55, 37.93], [-2.53, 9.88, 37.59], [-0.25, 3.43, 37.59], [2.03, 6.66, 37.59], [-4.81, 6.65, 37.59], [-0.02, 6.15, 37.26], [-2.75, 7.16, 37.26], [-4.6, 4.55, 37.26], [-2.74, 2.31, 37.26], [-5.87, 9.61, 35.74], [-8.35, 6.6, 35.82], [-1.41, 6.71, 35.77], [-3.71, 3.44, 35.75], [-3.7, 10.67, 35.71], [0.93, 2.52, 35.77], [-1.82, 4.54, 35.76], [-0.9, 8.74, 35.82], [-5.45, 7.15, 35.68], [2.82, 6.25, 35.74], [-2.71, 7.18, 34.21], [-0.0, 6.16, 34.33], [-2.74, 2.33, 34.22], [-4.58, 4.57, 34.25], [-0.33, 3.59, 34.03], [-2.52, 10.01, 33.63], [-4.68, 6.6, 33.69], [1.94, 6.73, 33.97], [-6.76, 6.13, 33.26], [-0.52, 0.73, 33.49], [2.18, 4.49, 33.71], [-5.0, 8.69, 33.41], [-3.58, 3.5, 31.99], [-1.4, 6.75, 32.08], [-8.35, 6.65, 32.13], [-6.04, 10.04, 32.23], [-1.2, 4.4, 32.13], [-1.16, 9.04, 32.16], [-4.28, 11.1, 32.28], [1.4, 2.24, 31.94], [1.16, 7.03, 32.11], [-3.75, 5.98, 31.99], [-0.23, 0.23, 30.27], [2.26, 4.7, 30.77], [0.01, 3.44, 30.38], [2.07, 6.71, 30.39], [0.11, 6.06, 29.77], [-2.03, 2.26, 30.63]], "largest_force_eV_per_A": 0.046}, "notes_on_the_results": {"warnings": ["In the slab of La₂Hf₂O₇, the elements' potentials have shifted from the bulk's by amounts that differ by 0.45 eV, and their mean places its edges.", "La₂Hf₂O₇'s bare levels, and so the dipole, are those of its partly filled plane, and may be far from a real surface's. So may the line-up, where the crystals hardly bond."]}, "run_times": ["structure search with the learned potential PET-MAD and D3 (200 atoms): 544 s on 16 vCPUs (AMD EPYC).", "r²SCAN+rVV10 potentials and edges of a bulk crystal in our DFT code, 2 runs (3 to 22 atoms): 4 to 9 s each on 16 vCPUs (AMD EPYC).", "HSE06 band edges of a bulk crystal in our DFT code (3 atoms): 10 s on 16 vCPUs (AMD EPYC).", "HSE06 band edges of a bulk crystal in our DFT code (22 atoms): 20 s on 60 vCPUs (AMD EPYC).", "r²SCAN+rVV10 relaxation of a slab in our DFT code, 3 runs (90 to 200 atoms): 126 to 908 s each on 16 vCPUs (AMD EPYC, Intel Xeon).", "r²SCAN+rVV10 single point of a slab in our DFT code, 3 runs (90 to 200 atoms): 36 to 653 s each on 16 vCPUs (AMD EPYC, Intel Xeon)."]}